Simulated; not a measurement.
{"formula": "Ba2NiSb2", "space_group": "C2/m", "property": "plasma frequency and Fermi velocity", "method": {"name": "r²SCAN+rVV10", "program": "The DFT code and BoltzTraP2 26.3.1", "known_error": "In our tests on 28 metals, its plasma frequencies missed the measured ones by 13% in the median and were mostly too high, most of all in the magnets Fe and FeSn, at 1.7 and 2.6 times the measured."}, "notes": ["BoltzTraP2 interpolated the bands from 514 irreducible k-points. The sums over the Fermi surface are at 300 K, without spin–orbit coupling. The plasma frequency is Drude's, unscreened. All electrons are taken to have one mean free path λ, which isn't calculated. Correlations that make electrons heavier are left out."], "structure": {"cell": {"a": 12.616, "b": 4.414, "c": 12.167, "beta": 108.21}, "sites": [["Ba", "4i", 0.0845, 0, 0.4004], ["Ba", "4i", 0.3111, 0, 0.8673], ["Ni", "4i", 0.4265, 0, 0.1838], ["Sb", "4i", 0.0449, 0, 0.899], ["Sb", "4i", 0.3478, 0, 0.3472]], "relaxed_in": "r²SCAN+rVV10", "starting_structure": "a guess, made by putting other elements into a known structure and scaling its cell"}, "values": {"plasma_frequency_eV": 1.92, "rms_fermi_velocity_1e5_m_per_s": 2.73, "resistivity_times_mean_free_path_1e-16_ohm_m2": 41.2, "lowest_plasma_frequency_eV": 0.78, "highest_plasma_frequency_eV": 2.94, "resistivity_times_mean_free_path_along_best_axis_1e-16_ohm_m2": 21.0, "resistivity_times_mean_free_path_along_worst_axis_1e-16_ohm_m2": 156}, "ground_state": {"method": "r²SCAN+rVV10", "program": "dft", "energy_above_hull_meV_per_atom": 89, "magnetic_order": "none"}, "notes_on_the_results": {"notes": ["The plasma frequency is 2.94 eV along b, 1.35 at 14° from [10−1] and 0.78 at 16° from [101], with a root mean square of 1.92. On their own k-mesh, these sums have 0.61 states per eV and atom at the Fermi level.", "The resistivity times λ is 21.0 × 10⁻¹⁶ Ω m² along b, 53.1 at 18° from a and 156 at 18° from the normal to the ab plane, with a harmonic mean of 41.2."]}, "run_times": {"this_property": ["r²SCAN+rVV10 single point with band energies, 5 runs (10 atoms, 150 k-points): from 16 s (bands at 69 k-points) to 34 s (bands at 514 k-points) on 16 vCPUs (AMD EPYC), summing to 2.1 min.", "BoltzTraP2, band interpolation and Boltzmann transport, 3 runs (10 atoms, 6 bands): from 2 s (69 irreducible k-points) to 3 s (514 irreducible k-points) on 4 vCPUs (Intel Xeon), summing to 7 s.", "Together these used 35 vCPU-minutes."]}}